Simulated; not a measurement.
{"material": "Pnnm FeP₂(101) on Pca2₁ CoAsS(010)", "family": "junctions of semiconductors and insulators", "design": {"substrate": "CoAsS", "film": "FeP2", "fit": 1}, "method": "One abrupt interface between two stoichiometric slabs in vacuum, at 0 K, with the film strained to the substrate. Indices are on the axes of each space group's standard setting. Each crystal was relaxed beforehand in r²SCAN+rVV10 in VASP. The learned potential PET-MAD ranked its faces and endings, and with D3 chose the arrangement, and but for magnetic metals and some other magnets set the film's thinning and inner displacements and each slab's far face, which DFT holds as they are. r²SCAN+rVV10 in our DFT code (PAW, 480 eV, dipole correction) relaxed up to 6 Å on each side of the interface, and the same atoms of each slab alone, for up to three pairs of endings. The values are those of the pair with the highest work of separation less the cost of its two cuts, which is the potential's less what the bare slabs gain in DFT. Band edges are those of the unstrained bulk crystals in HSE06, plus any spin–orbit shift from r²SCAN in VASP, lined up by the atoms' potentials in each slab's middle, and followed to the interface along any field there.", "check_against_measurements": {"summary": "The valence offsets were compared with published measurements on 103 pairs, whatever face was measured, and the conduction offsets on 40, many of them derived from measured gaps. They were 0.91 and 0.93 eV off (root mean square). Half of the valence offsets were within 0.38 eV, but 19 missed by over 1 eV, and the worst by 3.9 eV. Sorted afterwards, those with a face that is said to be made neutral by a partly filled plane, or with a warning of a field, did no better than predicting no change, and those with a gap of over 6 eV were about 1.2 eV off. The work and the dipole are unchecked. About a fifth of the library was added after this comparison: most of its magnets, ordered alloys and semimetals, every crystal of over 24 atoms, and those with Pr, Nd or a noble gas.", "properties": {"valence offset": {"bar": "missed, with a mean error in a change of 0.92 eV, against a bar of 0.35 and 1.76 for predicting no change", "least_change_taken_as_resolved": "0.95 eV"}, "conduction offset": {"bar": "missed, with a mean error in a change of 0.70 eV, against a bar of 0.35 and 1.42 for predicting no change", "least_change_taken_as_resolved": "0.95 eV"}}}, "warnings": ["Nothing tests how far the two crystals would react in time, or whether this interface could be grown. Other faces, endings or oxygen contents can give very different values."], "caution": "Some of these results are doubtful; see the notes after them.", "substrate": {"formula": "CoAsS", "space_group": "Pca2_1", "lattice_lengths_A": [5.544, 5.55, 5.539], "face": "(010)", "cells_in_the_ending": 1, "outer_planes_before_relaxing": "S₂, Co₂ at 0.6 Å, As₂ at 1.3 Å, As₂ at 2.8 Å", "on_the_relaxed_bare_face": "each element's outermost atom lies at a depth of 0.0 Å for S, 0.7 Å for Co and 1.2 Å for As", "hse06_gap_eV": 1.78, "r2scan_rvv10_gap_without_spin_orbit_coupling_eV": 1.12, "spin_orbit_coupling_included": true, "bare_ionisation_energy_eV": 6.12, "bare_electron_affinity_eV": 4.33}, "film": {"formula": "FeP2", "space_group": "Pnnm", "lattice_lengths_A": [4.918, 5.621, 2.711], "face": "(101)", "cells_in_the_ending": 1, "outer_planes_before_relaxing": "P₂, Fe₂ at 0.4 Å, P₂ at 0.8 Å, P₂ at 2.4 Å", "on_the_relaxed_bare_face": "each element's outermost atom lies at a depth of 0.0 Å for P and 0.4 Å for Fe", "note": "The lattice lengths are the unstrained crystal's, and the bare levels the strained film's.", "hse06_gap_eV": 1.61, "r2scan_rvv10_gap_without_spin_orbit_coupling_eV": 0.68, "spin_orbit_coupling_included": false, "bare_ionisation_energy_eV": 5.71, "bare_electron_affinity_eV": 4.09}, "fit": "1 cell of FeP₂(101) on 1 of CoAsS(010), with [10-1] along [001], in 30.7 Å² and 108 atoms; the film is strained by −1.4% and −1.4% in the plane and +0.6% along its normal", "values": {"valence_offset_eV": 0.23, "conduction_offset_eV": 0.06, "work_of_separation_J_per_m2": 2.78, "shortest_distance_across_A": 2.18, "interface_dipole_eV": -0.18, "alignment": "between types I and II, as the two conduction edges are nearly level"}, "standard_errors": {}, "definitions": {"valence_offset_eV": "The film's valence edge less the substrate's.", "conduction_offset_eV": "The film's conduction edge less the substrate's.", "work_of_separation_J_per_m2": "The energy to part the interface into two relaxed slabs, with the film still strained.", "shortest_distance_across_A": "The shortest distance between an atom of the substrate and one of the film.", "interface_dipole_eV": "How far joining raises the film's levels against the substrate's, from where a common vacuum level puts them."}, "search": ["the learned potential PET-MAD, with D3's dispersion, relaxed 30 placings, and has a work of separation of 2.77 J/m² for this one", "CoAsS ends, before relaxing and in one cell of its face, in S₂, Co₂ at 0.6 Å, As₂ at 1.3 Å, As₂ at 2.8 Å", "FeP₂ ends, before relaxing and in one cell of its face, in P₂, Fe₂ at 0.4 Å, P₂ at 0.8 Å, P₂ at 2.4 Å"], "other_endings": [], "bonding": "shortest distance across 2.18 Å (Fe–S, the film's atom first); contacts within 1.17 times their covalent radii and 0.7 Å of both atoms' shortest: Fe–S 6.5 per nm² at 2.18 Å, P–Co 6.5 per nm² at 2.27 Å", "structure": {"cell_A": [[5.539, 0.0, 0.0], [0.0, 5.544, 0.0], [0.0, 0.0, 57.6]], "symbols": "S S Co Co As As As As Co Co S S S S Co Co As As As As Co Co S S S S Co Co As As As As Co Co S S S S Co Co As As As As Co Co S S P P Fe Fe P P P P Fe Fe P P P P Fe Fe P P P P Fe Fe P P P P Fe Fe P P P P Fe Fe P P P P Fe Fe P P P P Fe Fe P P P P Fe Fe P P P P Fe Fe P P", "substrate_atoms": 48, "positions_from_the_learned_potential_A": [[3.51, 4.84, 6.57], [0.74, 3.47, 6.57], [5.51, 5.44, 7.25], [2.74, 2.87, 7.25], [2.1, 0.67, 7.76], [4.87, 2.1, 7.76], [4.87, 4.87, 9.32], [2.1, 3.44, 9.32], [2.76, 0.04, 10.02], [5.53, 2.73, 10.02], [0.68, 0.66, 10.61], [3.45, 2.11, 10.61], [3.44, 4.89, 12.06], [0.67, 3.43, 12.06], [0.0, 5.52, 12.67], [2.77, 2.8, 12.67], [2.12, 0.66, 13.39], [4.89, 2.11, 13.39], [4.89, 4.88, 14.83], [2.12, 3.44, 14.83], [2.77, 0.03, 15.55], [0.0, 2.74, 15.55], [0.67, 0.65, 16.16], [3.44, 2.12, 16.16], [3.44, 4.89, 17.61], [0.67, 3.43, 17.61], [0.0, 5.52, 18.22], [2.77, 2.8, 18.22], [2.12, 0.66, 18.94], [4.89, 2.11, 18.94], [4.89, 4.88, 20.38], [2.12, 3.44, 20.38], [2.77, 0.03, 21.1], [0.0, 2.74, 21.1], [0.67, 0.65, 21.71], [3.44, 2.12, 21.71], [3.44, 4.89, 23.16], [0.67, 3.43, 23.16], [5.54, 5.51, 23.76], [2.77, 2.81, 23.76], [2.12, 0.67, 24.47], [4.89, 2.1, 24.48], [4.89, 4.86, 25.99], [2.12, 3.45, 25.99], [2.78, 0.03, 26.64], [0.01, 2.74, 26.64], [0.74, 0.69, 27.23], [3.51, 2.09, 27.23], [0.98, 2.01, 51.03], [3.75, 0.77, 51.03], [0.19, 0.05, 50.67], [2.96, 2.73, 50.67], [4.99, 3.52, 50.52], [2.22, 4.8, 50.52], [2.27, 2.05, 48.77], [5.04, 0.72, 48.77], [1.56, 5.54, 48.35], [4.32, 2.78, 48.35], [0.81, 3.51, 47.96], [3.58, 4.8, 47.96], [3.57, 2.05, 46.4], [0.8, 0.72, 46.4], [2.85, 0.0, 45.99], [0.08, 2.77, 45.99], [2.12, 3.5, 45.58], [4.89, 4.82, 45.58], [4.86, 2.05, 44.01], [2.09, 0.72, 44.02], [4.14, 0.0, 43.6], [1.37, 2.77, 43.6], [3.41, 3.5, 43.19], [0.64, 4.82, 43.19], [0.61, 2.05, 41.63], [3.38, 0.72, 41.63], [5.43, 0.0, 41.22], [2.66, 2.77, 41.22], [4.7, 3.5, 40.81], [1.93, 4.82, 40.8], [1.9, 2.05, 39.24], [4.67, 0.72, 39.24], [1.18, 0.0, 38.83], [3.95, 2.77, 38.83], [0.45, 3.5, 38.42], [3.22, 4.82, 38.42], [3.19, 2.05, 36.85], [0.43, 0.72, 36.85], [2.47, 0.0, 36.44], [5.24, 2.77, 36.44], [1.74, 3.5, 36.03], [4.52, 4.82, 36.03], [4.48, 2.05, 34.46], [1.72, 0.72, 34.46], [3.76, 0.0, 34.05], [0.99, 2.77, 34.05], [3.04, 3.5, 33.64], [0.27, 4.81, 33.64], [0.24, 2.05, 32.08], [3.01, 0.73, 32.08], [5.04, 5.54, 31.7], [2.27, 2.78, 31.7], [4.32, 3.5, 31.23], [1.55, 4.82, 31.23], [1.54, 2.06, 29.71], [4.31, 0.71, 29.71], [0.8, 0.02, 29.34], [3.56, 2.75, 29.34], [0.14, 3.49, 28.77], [2.91, 4.82, 28.77]], "relaxed_positions_A": [[3.51, 4.84, 6.57], [0.74, 3.47, 6.57], [5.51, 5.44, 7.25], [2.74, 2.87, 7.25], [2.1, 0.67, 7.76], [4.87, 2.1, 7.76], [4.87, 4.87, 9.32], [2.1, 3.44, 9.32], [2.76, 0.04, 10.02], [5.53, 2.73, 10.02], [0.68, 0.66, 10.61], [3.45, 2.11, 10.61], [3.44, 4.89, 12.06], [0.67, 3.43, 12.06], [0.0, 5.52, 12.67], [2.77, 2.8, 12.67], [2.12, 0.66, 13.39], [4.89, 2.11, 13.39], [4.89, 4.88, 14.83], [2.12, 3.44, 14.83], [2.77, 0.03, 15.55], [0.0, 2.74, 15.55], [0.67, 0.65, 16.16], [3.44, 2.12, 16.16], [3.44, 4.89, 17.61], [0.67, 3.43, 17.61], [0.0, 5.52, 18.22], [2.77, 2.8, 18.22], [2.12, 0.66, 18.94], [4.89, 2.11, 18.94], [4.89, 4.88, 20.38], [2.12, 3.44, 20.38], [2.77, 0.03, 21.1], [0.0, 2.74, 21.1], [0.67, 0.65, 21.71], [3.44, 2.12, 21.71], [3.43, 4.89, 23.16], [0.66, 3.43, 23.16], [5.53, 5.51, 23.77], [2.76, 2.8, 23.77], [2.12, 0.66, 24.47], [4.88, 2.11, 24.47], [4.9, 4.85, 25.97], [2.13, 3.46, 25.97], [2.78, 0.04, 26.67], [0.0, 2.73, 26.67], [0.75, 0.72, 27.18], [3.52, 2.05, 27.18], [1.33, 2.01, 50.96], [4.09, 0.77, 50.95], [0.54, 0.05, 50.59], [3.31, 2.73, 50.6], [5.34, 3.52, 50.45], [2.56, 4.8, 50.45], [2.62, 2.05, 48.7], [5.38, 0.72, 48.69], [1.9, 5.54, 48.27], [4.67, 2.78, 48.27], [1.15, 3.51, 47.89], [3.92, 4.81, 47.89], [3.92, 2.05, 46.33], [1.15, 0.72, 46.33], [3.19, 0.0, 45.92], [0.42, 2.77, 45.92], [2.46, 3.5, 45.51], [5.24, 4.82, 45.5], [5.21, 2.05, 43.94], [2.44, 0.72, 43.94], [4.48, 0.0, 43.53], [1.71, 2.77, 43.53], [3.76, 3.5, 43.12], [0.99, 4.82, 43.12], [0.96, 2.05, 41.55], [3.73, 0.72, 41.55], [5.78, 0.0, 41.14], [3.0, 2.77, 41.14], [5.05, 3.5, 40.73], [2.28, 4.82, 40.73], [2.25, 2.05, 39.16], [5.02, 0.72, 39.16], [1.53, 0.0, 38.75], [4.29, 2.77, 38.75], [0.8, 3.5, 38.34], [3.57, 4.82, 38.34], [3.54, 2.05, 36.77], [0.77, 0.72, 36.77], [2.82, 0.0, 36.36], [5.58, 2.77, 36.36], [2.09, 3.5, 35.95], [4.86, 4.82, 35.95], [4.83, 2.05, 34.39], [2.06, 0.72, 34.39], [4.11, 0.0, 33.98], [1.34, 2.77, 33.98], [3.38, 3.5, 33.57], [0.61, 4.81, 33.57], [0.59, 2.04, 32.01], [3.36, 0.73, 32.01], [5.4, 5.54, 31.6], [2.63, 2.78, 31.6], [4.68, 3.49, 31.17], [1.91, 4.82, 31.17], [1.86, 2.06, 29.66], [4.63, 0.71, 29.66], [1.14, 0.02, 29.21], [3.91, 2.75, 29.21], [0.47, 3.52, 28.75], [3.24, 4.8, 28.75]], "largest_force_eV_per_A": 0.04}, "notes_on_the_results": {"warnings": ["The slab of FeP₂ carries a field, by which its levels are put 0.26 eV lower at the interface than in its middle. The values are less sure for that.", "Alone, the slab of FeP₂ has states deep in its gap, as a face that isn't fully reconstructed does. Its bare levels, the dipole and the work may therefore be far from a real surface's, and so may the line-up where the crystals hardly bond.", "The joined cell has next to no gap in r²SCAN, so the offsets depend on how the states there are filled."]}, "run_times": ["structure search with the learned potential PET-MAD and D3 (108 atoms): 204 s on 16 vCPUs (AMD EPYC).", "r²SCAN+rVV10 potentials and edges of a bulk crystal in our DFT code, 2 runs (6 to 12 atoms): 7 to 11 s each on 16 vCPUs (AMD EPYC, Intel Xeon).", "HSE06 band edges of a bulk crystal in our DFT code, 2 runs (6 to 12 atoms): 6 to 16 s each on 16 vCPUs (AMD EPYC).", "r²SCAN+rVV10 relaxation of a slab in our DFT code, 3 runs (48 to 108 atoms): 123 to 1,393 s each on 16 vCPUs (AMD EPYC).", "r²SCAN+rVV10 single point of a slab in our DFT code, 3 runs (48 to 108 atoms): 35 to 115 s each on 16 vCPUs (AMD EPYC, Intel Xeon)."]}